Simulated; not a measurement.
{"material": "P4₂/mnm SnO₂(100) on P6₃/mmc MoTe₂(0001)", "family": "junctions of semiconductors and insulators", "design": {"substrate": "MoTe2", "film": "SnO2", "fit": 1}, "method": "One abrupt interface between two stoichiometric slabs in vacuum, at 0 K, with the film strained to the substrate. Indices are on the axes of each space group's standard setting. Each crystal was relaxed beforehand in r²SCAN+rVV10 in VASP. The learned potential PET-MAD ranked its faces and endings, and with D3 chose the arrangement, and but for magnetic metals and some other magnets set the film's thinning and inner displacements and each slab's far face, which DFT holds as they are. r²SCAN+rVV10 in our DFT code (PAW, 480 eV, dipole correction) relaxed up to 6 Å on each side of the interface, and the same atoms of each slab alone, for up to three pairs of endings. The values are those of the pair with the highest work of separation less the cost of its two cuts, which is the potential's less what the bare slabs gain in DFT. Band edges are those of the unstrained bulk crystals in HSE06, plus any spin–orbit shift from r²SCAN in VASP, lined up by the atoms' potentials in each slab's middle, and followed to the interface along any field there.", "check_against_measurements": {"summary": "The valence offsets were compared with published measurements on 103 pairs, whatever face was measured, and the conduction offsets on 40, many of them derived from measured gaps. They were 0.91 and 0.93 eV off (root mean square). Half of the valence offsets were within 0.38 eV, but 19 missed by over 1 eV, and the worst by 3.9 eV. Sorted afterwards, those with a face that is said to be made neutral by a partly filled plane, or with a warning of a field, did no better than predicting no change, and those with a gap of over 6 eV were about 1.2 eV off. The work and the dipole are unchecked. About a fifth of the library was added after this comparison: most of its magnets, ordered alloys and semimetals, every crystal of over 24 atoms, and those with Pr, Nd or a noble gas.", "properties": {"valence offset": {"bar": "missed, with a mean error in a change of 0.92 eV, against a bar of 0.35 and 1.76 for predicting no change", "least_change_taken_as_resolved": "0.95 eV"}, "conduction offset": {"bar": "missed, with a mean error in a change of 0.70 eV, against a bar of 0.35 and 1.42 for predicting no change", "least_change_taken_as_resolved": "0.95 eV"}}}, "warnings": ["Nothing tests whether the two crystals would react, or whether this interface could be grown. Other faces, endings or oxygen contents can give very different values."], "caution": "Some of these results are doubtful; see the notes after them.", "substrate": {"formula": "MoTe2", "space_group": "P6_3/mmc", "lattice_lengths_A": [3.546, 3.546, 14.239], "face": "(0001)", "cells_in_the_ending": 1, "outer_planes_before_relaxing": "Te, Mo at 1.8 Å", "hse06_gap_eV": 1.21, "r2scan_rvv10_gap_without_spin_orbit_coupling_eV": 0.9, "spin_orbit_coupling_included": true, "bare_ionisation_energy_eV": 5.14, "bare_electron_affinity_eV": 3.93}, "film": {"formula": "SnO2", "space_group": "P4_2/mnm", "lattice_lengths_A": [4.752, 4.752, 3.205], "face": "(100)", "cells_in_the_ending": 1, "outer_planes_before_relaxing": "O, Sn at 0.9 Å, O at 1.8 Å, O at 2.4 Å", "note": "The lattice lengths are the unstrained crystal's, and the bare levels the strained film's.", "hse06_gap_eV": 2.85, "r2scan_rvv10_gap_without_spin_orbit_coupling_eV": 1.75, "spin_orbit_coupling_included": true, "bare_ionisation_energy_eV": 9.42, "bare_electron_affinity_eV": 6.57}, "fit": "6 cells of SnO₂(100) on 8 of MoTe₂(0001), with [001] along [1-100], in 87.1 Å² and 240 atoms; the film is strained by −0.5% and −4.2% in the plane and +2.8% along its normal", "values": {"valence_offset_eV": -3.33, "conduction_offset_eV": -1.69, "work_of_separation_J_per_m2": 0.38, "shortest_distance_across_A": 3.18, "interface_dipole_eV": 0.95, "alignment": "a broken gap (type III), with the lower conduction edge in SnO₂ and the higher valence edge in MoTe₂"}, "standard_errors": {"valence_offset_eV": 0.2, "conduction_offset_eV": 0.2, "interface_dipole_eV": 0.2}, "definitions": {"valence_offset_eV": "The film's valence edge less the substrate's.", "conduction_offset_eV": "The film's conduction edge less the substrate's.", "work_of_separation_J_per_m2": "The energy to part the interface into two relaxed slabs, with the film still strained.", "shortest_distance_across_A": "The shortest distance between an atom of the substrate and one of the film.", "interface_dipole_eV": "How far joining raises the film's levels against the substrate's, from where a common vacuum level puts them.", "standard_errors": "Rough allowances for tied endings, a field in a slab, charge in r²SCAN's bands or a semimetal's gap on the k-mesh. They aren't statistical, and leave out the method's own error."}, "search": ["the learned potential PET-MAD, with D3's dispersion, relaxed 32 placings, and has a work of separation of 0.53 J/m² for this one", "MoTe₂ ends, before relaxing and in one cell of its face, in Te, Mo at 1.8 Å", "SnO₂ ends, before relaxing and in one cell of its face, in O, Sn at 0.9 Å, O at 1.8 Å, O at 2.4 Å"], "other_endings": [], "bonding": "shortest distance across 3.18 Å (O–Te, the film's atom first); contacts within 1.17 times their covalent radii and 0.7 Å of both atoms' shortest: none", "structure": {"cell_A": [[0.0, 6.142, 0.0], [-14.183, 0.0, 0.0], [0.0, 0.0, 60.48]], "symbols": "Te Mo Te Te Mo Te Te Mo Te Te Mo Te Te Mo Te Te Mo Te Te Mo Te Te Mo Te Te Mo Te Te Mo Te Te Mo Te Te Mo Te Te Mo Te Te Mo Te Te Mo Te Te Mo Te Te Mo Te Te Mo Te Te Mo Te Te Mo Te Te Mo Te Te Mo Te Te Mo Te Te Mo Te Te Mo Te Te Mo Te Te Mo Te Te Mo Te Te Mo Te Te Mo Te Te Mo Te Te Mo Te O Sn O O Sn O O Sn O O Sn O O Sn O O Sn O O Sn O O Sn O O Sn O O Sn O O Sn O O Sn O O Sn O O Sn O O Sn O O Sn O O Sn O O Sn O O Sn O O Sn O O Sn O O Sn O O Sn O O Sn O O Sn O O Sn O O Sn O O Sn O O Sn O O Sn O O Sn O O Sn O O Sn O O Sn O O Sn O O Sn O O Sn O O Sn O O Sn O O Sn O O Sn O O Sn O O Sn O O Sn O O Sn O O Sn O O Sn O O Sn O", "substrate_atoms": 96, "positions_from_the_learned_potential_A": [[-8.87, 1.02, 6.81], [-10.64, 2.05, 8.6], [-8.87, 1.02, 10.39], [-10.64, 2.05, 13.87], [-8.86, 1.02, 15.67], [-10.64, 2.05, 17.46], [-8.86, 1.02, 20.99], [-10.64, 2.05, 22.79], [-8.86, 1.02, 24.58], [-10.62, 2.03, 28.06], [-8.85, 1.02, 29.86], [-10.62, 2.04, 31.67], [-10.64, 4.09, 6.81], [-12.42, 5.12, 8.6], [-10.64, 4.09, 10.39], [-12.41, 5.12, 13.87], [-10.64, 4.09, 15.67], [-12.41, 5.12, 17.46], [-10.64, 4.09, 20.99], [-12.41, 5.12, 22.79], [-10.64, 4.09, 24.58], [-12.39, 5.1, 28.07], [-10.62, 4.07, 29.85], [-12.39, 5.1, 31.65], [-5.32, 1.02, 6.81], [-7.1, 2.05, 8.6], [-5.32, 1.02, 10.39], [-7.09, 2.05, 13.87], [-5.32, 1.02, 15.67], [-7.09, 2.05, 17.46], [-5.32, 1.02, 20.99], [-7.09, 2.05, 22.79], [-5.32, 1.02, 24.58], [-7.07, 2.03, 28.06], [-5.31, 1.0, 29.86], [-7.07, 2.03, 31.66], [-7.1, 4.09, 6.81], [-8.87, 5.12, 8.6], [-7.1, 4.09, 10.39], [-8.86, 5.12, 13.87], [-7.09, 4.09, 15.67], [-8.86, 5.12, 17.46], [-7.09, 4.09, 20.99], [-8.86, 5.12, 22.79], [-7.09, 4.09, 24.58], [-8.84, 5.11, 28.07], [-7.07, 4.07, 29.85], [-8.85, 5.1, 31.63], [-1.78, 1.02, 6.81], [-3.55, 2.05, 8.6], [-1.78, 1.02, 10.39], [-3.55, 2.05, 13.87], [-1.77, 1.02, 15.67], [-3.55, 2.05, 17.46], [-1.77, 1.02, 20.99], [-3.55, 2.05, 22.79], [-1.77, 1.02, 24.58], [-3.53, 2.03, 28.07], [-1.75, 1.0, 29.85], [-3.52, 2.03, 31.63], [-3.55, 4.09, 6.81], [-5.33, 5.12, 8.6], [-3.55, 4.09, 10.39], [-5.32, 5.12, 13.87], [-3.55, 4.09, 15.67], [-5.32, 5.12, 17.46], [-3.55, 4.09, 20.99], [-5.32, 5.12, 22.79], [-3.55, 4.09, 24.58], [-5.3, 5.1, 28.06], [-3.52, 4.09, 29.86], [-5.3, 5.1, 31.65], [-12.42, 1.02, 6.81], [-0.01, 2.05, 8.6], [-12.42, 1.02, 10.39], [-14.18, 2.05, 13.87], [-12.41, 1.02, 15.67], [-14.18, 2.05, 17.46], [-12.41, 1.02, 20.99], [-14.18, 2.05, 22.79], [-12.41, 1.02, 24.58], [-14.16, 2.04, 28.07], [-12.39, 1.01, 29.86], [-14.17, 2.03, 31.64], [-0.0, 4.09, 6.81], [-1.78, 5.12, 8.6], [-0.01, 4.09, 10.39], [-1.77, 5.12, 13.87], [0.0, 4.09, 15.67], [-1.77, 5.12, 17.46], [0.0, 4.09, 20.99], [-1.77, 5.12, 22.79], [0.0, 4.09, 24.58], [-1.75, 5.1, 28.05], [-14.17, 4.08, 29.86], [-1.75, 5.11, 31.67], [-11.31, 5.07, 53.67], [-10.68, 0.47, 52.61], [-9.55, 5.07, 51.76], [-11.98, 0.47, 51.04], [-12.99, 5.07, 50.16], [-9.24, 0.47, 49.24], [-11.6, 5.08, 48.64], [-10.64, 0.47, 47.72], [-9.71, 5.08, 46.76], [-12.08, 0.47, 46.24], [-13.0, 5.08, 45.28], [-9.2, 0.46, 44.32], [-11.56, 5.07, 43.79], [-10.64, 0.47, 42.83], [-9.71, 5.08, 41.87], [-12.08, 0.47, 41.35], [-13.0, 5.08, 40.39], [-9.21, 0.47, 39.43], [-11.61, 5.07, 38.84], [-10.63, 0.47, 37.96], [-9.64, 5.08, 37.02], [-11.91, 0.47, 36.34], [-13.03, 5.08, 35.52], [-8.89, 0.47, 34.39], [-6.58, 5.07, 53.67], [-5.95, 0.47, 52.61], [-4.82, 5.07, 51.76], [-7.25, 0.47, 51.04], [-8.26, 5.07, 50.16], [-4.51, 0.47, 49.24], [-6.87, 5.08, 48.64], [-5.91, 0.47, 47.72], [-4.99, 5.08, 46.76], [-7.35, 0.47, 46.24], [-8.27, 5.08, 45.28], [-4.47, 0.46, 44.32], [-6.84, 5.07, 43.79], [-5.91, 0.47, 42.83], [-4.99, 5.08, 41.87], [-7.35, 0.47, 41.35], [-8.27, 5.08, 40.39], [-4.48, 0.47, 39.43], [-6.88, 5.07, 38.85], [-5.9, 0.47, 37.96], [-4.92, 5.08, 37.02], [-7.19, 0.47, 36.34], [-8.31, 5.08, 35.52], [-4.15, 0.47, 34.37], [-1.86, 5.07, 53.67], [-1.22, 0.47, 52.61], [-0.09, 5.07, 51.76], [-2.52, 0.47, 51.04], [-3.54, 5.07, 50.16], [-13.96, 0.47, 49.24], [-2.14, 5.08, 48.64], [-1.18, 0.47, 47.72], [-0.26, 5.08, 46.76], [-2.62, 0.47, 46.24], [-3.55, 5.08, 45.28], [-13.93, 0.46, 44.32], [-2.11, 5.07, 43.79], [-1.18, 0.47, 42.83], [-0.26, 5.08, 41.87], [-2.62, 0.47, 41.35], [-3.55, 5.08, 40.39], [-13.94, 0.47, 39.43], [-2.15, 5.07, 38.84], [-1.17, 0.47, 37.96], [-0.19, 5.08, 37.02], [-2.46, 0.47, 36.34], [-3.58, 5.08, 35.51], [-13.61, 0.47, 34.38], [-11.31, 2.0, 53.67], [-10.68, 3.54, 52.61], [-9.55, 2.0, 51.76], [-11.98, 3.54, 51.04], [-12.99, 2.0, 50.16], [-9.24, 3.54, 49.24], [-11.6, 2.01, 48.64], [-10.64, 3.54, 47.72], [-9.71, 2.01, 46.76], [-12.08, 3.54, 46.24], [-13.0, 2.0, 45.28], [-9.2, 3.54, 44.32], [-11.56, 2.0, 43.79], [-10.64, 3.54, 42.83], [-9.71, 2.01, 41.87], [-12.08, 3.54, 41.35], [-13.0, 2.0, 40.39], [-9.21, 3.54, 39.44], [-11.61, 2.0, 38.84], [-10.63, 3.54, 37.96], [-9.64, 2.0, 37.03], [-11.91, 3.54, 36.34], [-13.03, 2.0, 35.52], [-8.89, 3.54, 34.38], [-6.58, 2.0, 53.67], [-5.95, 3.54, 52.61], [-4.82, 2.0, 51.76], [-7.25, 3.54, 51.04], [-8.26, 2.0, 50.16], [-4.51, 3.54, 49.24], [-6.87, 2.01, 48.64], [-5.91, 3.54, 47.72], [-4.99, 2.01, 46.76], [-7.35, 3.54, 46.24], [-8.27, 2.0, 45.28], [-4.47, 3.54, 44.32], [-6.84, 2.0, 43.79], [-5.91, 3.54, 42.83], [-4.99, 2.01, 41.87], [-7.35, 3.54, 41.35], [-8.27, 2.0, 40.39], [-4.48, 3.54, 39.43], [-6.88, 2.01, 38.84], [-5.9, 3.54, 37.96], [-4.92, 2.01, 37.02], [-7.19, 3.54, 36.34], [-8.3, 2.01, 35.52], [-4.16, 3.54, 34.38], [-1.86, 2.0, 53.67], [-1.22, 3.54, 52.61], [-0.09, 2.0, 51.76], [-2.52, 3.54, 51.04], [-3.54, 2.0, 50.16], [-13.96, 3.54, 49.24], [-2.14, 2.01, 48.64], [-1.18, 3.54, 47.72], [-0.26, 2.01, 46.76], [-2.62, 3.54, 46.24], [-3.55, 2.0, 45.28], [-13.93, 3.54, 44.32], [-2.11, 2.0, 43.79], [-1.18, 3.54, 42.83], [-0.26, 2.01, 41.87], [-2.62, 3.54, 41.35], [-3.55, 2.0, 40.39], [-13.94, 3.54, 39.43], [-2.15, 2.0, 38.84], [-1.17, 3.54, 37.96], [-0.19, 2.01, 37.02], [-2.46, 3.54, 36.34], [-3.58, 2.0, 35.51], [-13.6, 3.54, 34.38]], "relaxed_positions_A": [[-8.87, 1.02, 6.81], [-10.64, 2.05, 8.6], [-8.87, 1.02, 10.39], [-10.64, 2.05, 13.87], [-8.86, 1.02, 15.67], [-10.64, 2.05, 17.46], [-8.86, 1.02, 20.99], [-10.64, 2.05, 22.79], [-8.86, 1.02, 24.58], [-10.63, 2.03, 28.07], [-8.86, 1.03, 29.88], [-10.63, 2.03, 31.68], [-10.64, 4.09, 6.81], [-12.42, 5.12, 8.6], [-10.64, 4.09, 10.39], [-12.41, 5.12, 13.87], [-10.64, 4.09, 15.67], [-12.41, 5.12, 17.46], [-10.64, 4.09, 20.99], [-12.41, 5.12, 22.79], [-10.64, 4.09, 24.58], [-12.4, 5.1, 28.08], [-10.63, 4.07, 29.87], [-12.39, 5.1, 31.66], [-5.32, 1.02, 6.81], [-7.1, 2.05, 8.6], [-5.32, 1.02, 10.39], [-7.09, 2.05, 13.87], [-5.32, 1.02, 15.67], [-7.09, 2.05, 17.46], [-5.32, 1.02, 20.99], [-7.09, 2.05, 22.79], [-5.32, 1.02, 24.58], [-7.08, 2.03, 28.07], [-5.31, 1.0, 29.88], [-7.08, 2.03, 31.68], [-7.1, 4.09, 6.81], [-8.87, 5.12, 8.6], [-7.1, 4.09, 10.39], [-8.86, 5.12, 13.87], [-7.09, 4.09, 15.67], [-8.86, 5.12, 17.46], [-7.09, 4.09, 20.99], [-8.86, 5.12, 22.79], [-7.09, 4.09, 24.58], [-8.85, 5.11, 28.08], [-7.07, 4.07, 29.86], [-8.85, 5.11, 31.63], [-1.78, 1.02, 6.81], [-3.55, 2.05, 8.6], [-1.78, 1.02, 10.39], [-3.55, 2.05, 13.87], [-1.77, 1.02, 15.67], [-3.55, 2.05, 17.46], [-1.77, 1.02, 20.99], [-3.55, 2.05, 22.79], [-1.77, 1.02, 24.58], [-3.54, 2.04, 28.08], [-1.76, 0.99, 29.86], [-3.52, 2.04, 31.64], [-3.55, 4.09, 6.81], [-5.33, 5.12, 8.6], [-3.55, 4.09, 10.39], [-5.32, 5.12, 13.87], [-3.55, 4.09, 15.67], [-5.32, 5.12, 17.46], [-3.55, 4.09, 20.99], [-5.32, 5.12, 22.79], [-3.55, 4.09, 24.58], [-5.31, 5.11, 28.07], [-3.53, 4.09, 29.88], [-5.32, 5.1, 31.66], [-12.42, 1.02, 6.81], [-0.01, 2.05, 8.6], [-12.42, 1.02, 10.39], [-14.18, 2.05, 13.87], [-12.41, 1.02, 15.67], [-14.18, 2.05, 17.46], [-12.41, 1.02, 20.99], [-14.18, 2.05, 22.79], [-12.41, 1.02, 24.58], [-14.17, 2.04, 28.08], [-12.39, 1.01, 29.87], [-14.18, 2.03, 31.64], [-0.0, 4.09, 6.81], [-1.78, 5.12, 8.6], [-0.01, 4.09, 10.39], [-1.77, 5.12, 13.87], [0.0, 4.09, 15.67], [-1.77, 5.12, 17.46], [0.0, 4.09, 20.99], [-1.77, 5.12, 22.79], [0.0, 4.09, 24.58], [-1.76, 5.1, 28.07], [-14.18, 4.09, 29.88], [-1.76, 5.1, 31.68], [-11.3, 5.08, 53.63], [-10.67, 0.47, 52.57], [-9.53, 5.08, 51.73], [-11.96, 0.47, 51.0], [-12.98, 5.08, 50.12], [-9.22, 0.47, 49.21], [-11.58, 5.08, 48.6], [-10.63, 0.47, 47.68], [-9.7, 5.08, 46.72], [-12.07, 0.48, 46.2], [-12.99, 5.08, 45.24], [-9.19, 0.47, 44.28], [-11.55, 5.07, 43.76], [-10.63, 0.47, 42.8], [-9.7, 5.08, 41.84], [-12.07, 0.48, 41.32], [-12.99, 5.08, 40.36], [-9.22, 0.47, 39.43], [-11.59, 5.08, 38.83], [-10.61, 0.47, 37.92], [-9.6, 5.08, 37.04], [-11.89, 0.47, 36.3], [-13.03, 5.08, 35.47], [-8.98, 0.47, 34.43], [-6.57, 5.08, 53.63], [-5.94, 0.47, 52.57], [-4.81, 5.08, 51.73], [-7.24, 0.47, 51.0], [-8.25, 5.08, 50.12], [-4.5, 0.47, 49.21], [-6.86, 5.08, 48.6], [-5.9, 0.47, 47.68], [-4.97, 5.08, 46.72], [-7.34, 0.48, 46.2], [-8.26, 5.08, 45.24], [-4.46, 0.47, 44.28], [-6.82, 5.07, 43.76], [-5.9, 0.47, 42.8], [-4.97, 5.08, 41.84], [-7.34, 0.48, 41.32], [-8.26, 5.08, 40.36], [-4.49, 0.47, 39.43], [-6.87, 5.08, 38.83], [-5.89, 0.47, 37.92], [-4.87, 5.08, 37.04], [-7.16, 0.47, 36.3], [-8.31, 5.08, 35.48], [-4.23, 0.47, 34.41], [-1.85, 5.08, 53.63], [-1.21, 0.47, 52.57], [-0.08, 5.08, 51.73], [-2.51, 0.47, 51.0], [-3.52, 5.08, 50.12], [-13.95, 0.47, 49.21], [-2.13, 5.08, 48.6], [-1.17, 0.47, 47.68], [-0.25, 5.08, 46.72], [-2.61, 0.48, 46.2], [-3.53, 5.08, 45.24], [-13.92, 0.47, 44.28], [-2.1, 5.07, 43.76], [-1.17, 0.47, 42.8], [-0.25, 5.08, 41.84], [-2.61, 0.48, 41.32], [-3.53, 5.08, 40.36], [-13.95, 0.47, 39.43], [-2.14, 5.08, 38.82], [-1.16, 0.47, 37.92], [-0.14, 5.08, 37.03], [-2.43, 0.48, 36.3], [-3.57, 5.08, 35.48], [-13.7, 0.48, 34.42], [-11.3, 2.01, 53.63], [-10.67, 3.54, 52.57], [-9.53, 2.01, 51.73], [-11.96, 3.54, 51.0], [-12.98, 2.01, 50.12], [-9.22, 3.54, 49.21], [-11.58, 2.01, 48.6], [-10.63, 3.54, 47.68], [-9.7, 2.01, 46.72], [-12.07, 3.55, 46.2], [-12.99, 2.01, 45.24], [-9.19, 3.54, 44.28], [-11.55, 2.0, 43.76], [-10.63, 3.54, 42.8], [-9.7, 2.01, 41.84], [-12.07, 3.55, 41.32], [-12.99, 2.01, 40.36], [-9.22, 3.54, 39.43], [-11.59, 2.01, 38.83], [-10.62, 3.54, 37.92], [-9.6, 2.01, 37.04], [-11.89, 3.54, 36.3], [-13.03, 2.01, 35.48], [-8.96, 3.54, 34.41], [-6.57, 2.01, 53.63], [-5.94, 3.54, 52.57], [-4.81, 2.01, 51.73], [-7.24, 3.54, 51.0], [-8.25, 2.01, 50.12], [-4.5, 3.54, 49.21], [-6.86, 2.01, 48.6], [-5.9, 3.54, 47.68], [-4.97, 2.01, 46.72], [-7.34, 3.55, 46.2], [-8.26, 2.01, 45.24], [-4.46, 3.54, 44.28], [-6.82, 2.0, 43.76], [-5.9, 3.54, 42.8], [-4.97, 2.01, 41.84], [-7.34, 3.55, 41.32], [-8.26, 2.01, 40.36], [-4.49, 3.54, 39.43], [-6.86, 2.01, 38.82], [-5.89, 3.54, 37.92], [-4.87, 2.01, 37.04], [-7.16, 3.55, 36.3], [-8.3, 2.01, 35.47], [-4.25, 3.55, 34.43], [-1.85, 2.01, 53.63], [-1.21, 3.54, 52.57], [-0.08, 2.01, 51.73], [-2.51, 3.54, 51.0], [-3.52, 2.01, 50.12], [-13.95, 3.54, 49.21], [-2.13, 2.01, 48.6], [-1.17, 3.54, 47.68], [-0.25, 2.01, 46.72], [-2.61, 3.55, 46.2], [-3.53, 2.01, 45.24], [-13.92, 3.54, 44.28], [-2.1, 2.0, 43.76], [-1.17, 3.54, 42.8], [-0.25, 2.01, 41.84], [-2.61, 3.55, 41.32], [-3.53, 2.01, 40.36], [-13.95, 3.54, 39.43], [-2.14, 2.01, 38.83], [-1.16, 3.54, 37.92], [-0.14, 2.01, 37.04], [-2.43, 3.54, 36.29], [-3.58, 2.01, 35.47], [-13.69, 3.54, 34.42]], "largest_force_eV_per_A": 0.022}, "notes_on_the_results": {"warnings": ["In r²SCAN's narrower gaps the two crystals' bands overlap, so charge that passes between them may make the offsets too small."]}, "run_times": ["structure search with the learned potential PET-MAD and D3 (240 atoms): 597 s on 16 vCPUs (AMD EPYC).", "r²SCAN+rVV10 potentials and edges of a bulk crystal in our DFT code, 2 runs (6 atoms): 4 to 6 s each on 16 vCPUs (AMD EPYC, Intel Xeon).", "HSE06 band edges of a bulk crystal in our DFT code, 2 runs (6 atoms): 5 to 31 s each on 16 vCPUs (AMD EPYC, Intel Xeon).", "r²SCAN+rVV10 relaxation of a slab in our DFT code (240 atoms): 685 s on 60 vCPUs (AMD EPYC).", "r²SCAN+rVV10 single point of a slab in our DFT code (240 atoms): 319 s on 60 vCPUs (AMD EPYC).", "r²SCAN+rVV10 relaxation of a slab in our DFT code, 2 runs (96 to 144 atoms): 79 to 215 s each on 16 vCPUs (AMD EPYC, Intel Xeon).", "r²SCAN+rVV10 single point of a slab in our DFT code, 2 runs (96 to 144 atoms): 78 to 106 s each on 16 vCPUs (AMD EPYC)."]}